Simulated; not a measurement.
{"property": "segregation of a dopant, solute or vacancy to a planar fault", "host": "Au", "host_structure": "fcc", "fault": "top of the slip by 1/6[1 1 -2] on (1 1 1)", "guest": "Cu on a site of Au", "series": ["Guests on sites of Au at the top of the slip by 1/6[1 1 -2] on (1 1 1) in fcc Au"], "definition": "A segregation energy is that of the cell with the guest at a site, less that with it at the reference, 10.8 Å from the fault's middle. A negative one means that the fault binds the guest. The crystal has slipped by 0.55 of the vector, where its energy is highest, so a negative one lowers the barrier to slip.", "method": "r²SCAN in our DFT code, with plane waves and PAW, in a fixed periodic cell of 108 sites, in which the faults lie 22 Å apart and the guest 10.1 Å from its images. The learned potential PET-MAD, which knows no charge, relaxed 15 starts, with the guest or its neighbours pushed off each site. r²SCAN relaxed every atom, from each ideal site, keeping each start's symmetry, with each atomic plane's centre held sideways. The plane waves faded out smoothly about a cutoff of 450 eV, with Gaussian smearing of 0.2 eV, and energies are taken to zero width. It was relaxed on 4×4×1 k-points, and its energy is on 6×6×2. Our DFT code's search for lower electronic states ran on each final structure, on the coarser mesh, and included magnetic ones. PBEsol and RPBE repeated the main sites as single points on r²SCAN's structures, at 360 and 360 eV. The structures were scaled by 0.990 for PBEsol and 1.018 for RPBE, which brings the pure host to that functional's own volume. As one of a random few per cent, r²SCAN's single points were repeated in VASP 6.6.1, at 520 eV and from our DFT code's moments, on the coarser mesh and with our DFT code's change to the finer one added. There is no spin–orbit coupling, and no vibration or temperature. Neighbours are listed out to 3.56 Å, or to 1.22 times the nearest one's distance if that is more.", "known_errors": "These segregation energies haven't been checked against measurements. Wider or longer cells, or denser k-meshes, moved the energies of ten substitutional solutes in nonmagnetic elemental metals by 0.005 eV (5%) on average, and at most by 0.02. Larger cells weren't tried in compounds. A search with three times the starts and no symmetry changed one of 13 cases drawn at random, none of them an interstitial, by over 0.01 eV. That was Ni in TiN, by 0.06, which can leave its site in several directions. A metal's expansion is an estimate, corrected by the finer mesh's stress and a guessed stiffness, and can differ by 0.05 Å from its relaxed structure's.", "segregation_energy_on_the_site_nearest_the_fault's_middle_eV": {"r2SCAN": 0.049, "PBEsol": 0.051, "RPBE": 0.043, "r2SCAN in VASP": 0.049}, "agreement": "The methods agree on the sign. They span 0.008, or 17% of their mean size.", "lowest_site_near_the_fault": {"height_ang": -6.0, "segregation_energy_eV": {"r2SCAN": 0.001, "PBEsol": 0.0, "RPBE": 0.0, "r2SCAN in VASP": 0.0}}, "sites": [{"height_ang": -1.23, "segregation_energy_eV": {"r2SCAN": 0.049, "PBEsol": 0.051, "RPBE": 0.043, "r2SCAN in VASP": 0.049}, "r2SCAN": {"without_the_guest": {"neighbours_ang": "2 Au at 2.857, 6 Au at 2.916, 3 Au at 2.924, 1 Au at 3.462", "bader_charge_e": 0.0}, "neighbours_ang": "2 Au at 2.782, 1 Au at 2.816, 2 Au at 2.835, 4 Au at 2.843, 2 Au at 2.894, 1 Au at 3.504", "move_off_the_site_ang": 0.05, "bader_charge_e": 0.43, "segregation_on_the_coarser_mesh_eV": 0.048}}, {"height_ang": -3.62, "segregation_energy_eV": {"r2SCAN": 0.009, "PBEsol": 0.008, "RPBE": 0.007, "r2SCAN in VASP": 0.008}, "r2SCAN": {"without_the_guest": {"neighbours_ang": "9 Au at 2.916, 3 Au at 2.924", "bader_charge_e": 0.0}, "neighbours_ang": "3 Au at 2.858, 7 Au at 2.864, 2 Au at 2.871", "move_off_the_site_ang": 0.01, "bader_charge_e": 0.44, "segregation_on_the_coarser_mesh_eV": 0.005}}, {"height_ang": -6.0, "segregation_energy_eV": {"r2SCAN": 0.001, "PBEsol": 0.0, "RPBE": 0.0, "r2SCAN in VASP": 0.0}, "r2SCAN": {"without_the_guest": {"neighbours_ang": "12 Au at 2.916", "bader_charge_e": 0.0}, "neighbours_ang": "6 Au at 2.858, 6 Au at 2.866", "move_off_the_site_ang": 0.0, "bader_charge_e": 0.44, "segregation_on_the_coarser_mesh_eV": -0.002}}, {"height_ang": -8.38, "segregation_energy_eV": {"r2SCAN": 0.0}, "r2SCAN": {"without_the_guest": {"neighbours_ang": "12 Au at 2.916", "bader_charge_e": 0.0}, "neighbours_ang": "6 Au at 2.858, 6 Au at 2.866", "move_off_the_site_ang": 0.0, "bader_charge_e": 0.44, "segregation_on_the_coarser_mesh_eV": -0.001}}, {"height_ang": -10.76, "role": "the reference", "stands_at_eV": 0.0, "r2SCAN": {"without_the_guest": {"neighbours_ang": "12 Au at 2.917", "bader_charge_e": 0.0}, "neighbours_ang": "6 Au at 2.858, 6 Au at 2.866", "move_off_the_site_ang": 0.0, "bader_charge_e": 0.44}}], "change_in_the_fault's_energy_for_each_percent_of_those_sites_mJ_per_m2": {"about": "It's an estimate for dilute guests spread at random, with no segregation. One part sums the energies on the 6 atomic planes of Au nearest the fault, and is uncertain by about 0.7, from the reference alone. The other is from the fault's own stress, as each per cent changes the lattice by −0.095%, taken as alike along all axes.", "r2SCAN": 0.2, "its_parts": {"from_the_sites": 2.5, "from_the_lattice": -2.3}}, "relaxation_volume_at_the_reference_from_the_cell's_pressure_r2SCAN_ang3": -5.0, "clean_fault_r2SCAN": {"energy_mJ_per_m2": 76.1, "expansion_along_the_normal_ang": 0.09, "volume_for_each_site_ang3": 17.62}, "perfect_crystal_r2SCAN": {"space_group": "Fm-3m (225)", "unstrained_cell_to_which_the_indices_refer": {"a_ang": 4.124, "b_ang": 4.124, "c_ang": 4.124, "alpha": 90.0, "beta": 90.0, "gamma": 90.0}, "bulk_modulus_at_fixed_shape_and_sites_GPa": 154}, "structures_r2SCAN": {"about": "The atoms are those nearest the guest, in Å from it, with z along the fault's normal.", "cell_ang": [[8.749, -5.051, 0.0], [0.0, 10.103, 0.0], [0.802, 0.463, 21.524]], "at_a_height_of_-1.23_ang": ["Cu 0.000 0.000 0.000", "Au 0.785 -1.184 2.393", "Au -0.632 1.272 2.393", "Au -1.429 -0.825 -2.281", "Au 1.439 -0.825 -2.298", "Au 0.005 1.659 -2.298", "Au -1.406 -2.470 0.063", "Au -2.843 0.017 0.063", "Au 1.418 2.465 0.066", "Au 2.843 -0.005 0.066", "Au 1.446 -2.507 0.023", "Au -1.448 2.506 0.023", "Au -2.118 -1.223 2.509", "Au 2.271 1.311 2.518", "Au 2.927 1.690 -2.321", "Au -0.002 -3.378 -2.341", "Au -2.926 1.688 -2.341", "Au -0.657 -3.748 2.496", "Au -3.574 1.305 2.496", "Au 3.722 -1.220 2.498", "Au 0.805 3.834 2.498", "Au -0.642 -0.370 4.855", "Au 0.001 -1.679 -4.701", "Au -1.453 0.841 -4.701", "Au 1.461 0.844 -4.702", "Au -4.361 -0.838 -2.319", "Au -2.906 -3.357 -2.319", "Au 2.251 -3.730 2.483", "Au -2.105 3.814 2.483", "Au 2.912 -3.370 -2.337"], "at_the_reference": ["Cu 0.000 0.000 0.000", "Au 1.431 0.826 2.331", "Au -1.431 -0.826 -2.331", "Au 0.000 -1.653 2.332", "Au 1.431 -0.826 -2.332", "Au -1.431 0.826 2.332", "Au 0.000 1.653 -2.332", "Au 1.433 2.482 0.000", "Au 2.866 0.000 0.000", "Au -1.433 -2.482 0.000", "Au 1.433 -2.482 0.000", "Au -2.866 0.000 0.000", "Au -1.433 2.482 0.000", "Au 2.922 1.687 -2.378", "Au -2.922 -1.687 2.378", "Au 0.000 -3.374 -2.378", "Au 2.922 -1.687 2.378", "Au -2.922 1.687 -2.378", "Au 0.000 3.374 2.378", "Au 1.455 0.840 -4.744", "Au -1.455 -0.840 4.744", "Au 1.456 -0.840 4.744", "Au 0.000 -1.681 -4.744", "Au 0.000 1.681 4.744", "Au -1.456 0.840 -4.744", "Au 2.909 3.362 2.369", "Au -4.366 -0.838 -2.369", "Au 4.366 0.838 2.369", "Au -2.909 -3.362 -2.369", "Au 1.457 -4.201 2.369"]}, "run_times": ["r²SCAN relaxation of the perfect crystal, in our DFT code (1 atoms): 12 s on 8 vCPUs (AMD EPYC).", "r²SCAN single points of the perfect crystal, in our DFT code (9 atoms): 137 s on 8 vCPUs (AMD EPYC).", "r²SCAN relaxations and single points along a slip, in our DFT code, 2 runs (9 atoms): 99 to 1,285 s each on 16 vCPUs (AMD EPYC).", "a search of a guest's sites and forms on the learned potential PET-MAD (108 atoms): 54 s on 16 vCPUs (AMD EPYC).", "r²SCAN runs of the wide cell without a guest, in our DFT code, 2 runs (108 atoms): 185 to 742 s each on 16 vCPUs (AMD EPYC, AMD EPYC 9755).", "r²SCAN relaxation and single point of a guest at one site, in our DFT code, 5 runs (108 atoms): 1,597 to 3,095 s each on 16 vCPUs (AMD EPYC 9755, Intel Xeon, Intel Xeon 6975P-C, Intel Xeon Platinum 8488C).", "PBEsol search for the perfect crystal's volume, in our DFT code (1 atoms): 5 s on 8 vCPUs (AMD EPYC).", "PBEsol single points on r²SCAN's structures, in our DFT code, 4 runs (108 atoms): 473 to 1,230 s each on 16 vCPUs (AMD EPYC, AMD EPYC 9755, Intel Xeon 6975P-C, Intel Xeon Platinum 8488C).", "RPBE search for the perfect crystal's volume, in our DFT code (1 atoms): 5 s on 8 vCPUs (AMD EPYC).", "RPBE single points on r²SCAN's structures, in our DFT code, 4 runs (108 atoms): 427 to 783 s each on 16 vCPUs (AMD EPYC, Intel Xeon)."]}